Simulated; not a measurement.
{"formula": "Li7CrN4", "space_group": "P4_2/nmc", "property": "orbital make-up of the electronic states", "method": {"name": "r²SCAN, with Löwdin's projections of the states", "program": "our DFT code", "known_error": "In our tests on 61 crystals, our DFT code and VASP agreed within 0.05 eV on a centre and 1 point on a share nine times in ten, but another choice of orbitals often changes a share by 10 to 60% of itself, and typically moves a centre by 0.1 eV, or by 0.3 for an early metal's d and 0.7 for a metal's p."}, "notes": ["Our DFT code projects the states on free atoms' orbitals, made orthogonal by Löwdin's method, and our own script averages over energy, so counts and shares are approximate.", "A shell's centre is the mean energy of the middle 80% of its filled states, over all its element's atoms, and its marks are the means around their 10% and 90% points. Its count includes its share of the bonds, so a formally empty shell has one too.", "What a shell has below the lowest energy that is counted, as in the 2s bands of N, O and F, is left out, so its count can be short.", "Energies are from the valence-band top, and states are counted down to −12 eV. A shell may have gaps between its marks, so its centre is a mean and needn't be a level. Weight in a distant band can pull a mark far out, and the centre too.", "The shares of the highest filled and the lowest empty state are means over any states that are degenerate with them. Those within 0.3 eV can differ, since a flatter band nearby can outweigh that state.", "The rest of the states lies in shells that aren't named, such as most elements' outer s, or in no orbital, as between the atoms. Most metals' empty p shells aren't projected on, so their neighbours' counts and shares take in part of that weight.", "The remaining notes are on the crystal's structure and ground state.", "r²SCAN can choose the wrong magnetic order, or give one to a crystal that really has none."], "caution": "The crystal's structure or ground state is in some doubt; see the notes after the results.", "structure": {"origin_choice": 2, "cell": {"a": 6.687, "c": 4.804}, "sites": [["Li", "2a", 0.75, 0.25, 0.75], ["Li", "4d", 0.25, 0.25, 0.1599], ["Li", "8f", 0.0128, 0.9872, 0.25], ["Cr", "2b", 0.75, 0.25, 0.25], ["N", "8g", 0.25, 0.524, 0.9571]], "relaxed_in": "r²SCAN", "starting_structure": "a guess, made by putting other elements into another crystal's structure, and relaxing or resizing it with learned potentials"}, "values": {"filled_shells": {"Cr 3d": {"electrons_per_atom": 4.3, "centre_eV": -4.65, "lower_mark_eV": -5.4, "upper_mark_eV": -1.7}, "N 2p": {"electrons_per_atom": 4.6, "centre_eV": -3.93, "lower_mark_eV": -5.3, "upper_mark_eV": -2.5}}, "shares_within_0.3_eV_of_the_valence_band_top_percent": {"Cr 3d": 47, "N 2p": 44, "the rest": 9}, "shares_within_0.3_eV_of_the_conduction_band_bottom_percent": {"Cr 3d": 54, "N 2p": 36, "the rest": 10}, "shares_of_the_highest_filled_state_percent": {"N 2p": 49, "Cr 3d": 44, "the rest": 6}, "shares_of_the_lowest_empty_state_percent": {"Cr 3d": 53, "N 2p": 30, "the rest": 18}}, "ground_state": {"method": "r²SCAN", "program": "our DFT code", "energy_above_hull_meV_per_atom": 0, "magnetic_order": "antiferromagnetic"}, "notes_on_the_results": {"notes": ["The remaining notes are on the crystal's structure and ground state.", "Calculated moments can open a gap as narrow as this crystal's in one that is really a metal, as r²SCAN's do in TaSe₂, though a real gap may also be wider."]}, "run_times": {"this_property": ["Our DFT code, r²SCAN single point with density of states (24 atoms, 288 k-points, 972-point k-mesh for the density of states, spin-polarised): 69 s on 16 vCPUs (Intel Xeon)."]}}